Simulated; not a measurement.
{"material": "P-3m1 Ge₂Sb₂Te₅(0001) on P-3m1 BaMg₂Sb₂(0001)", "family": "junctions of semiconductors and insulators", "design": {"substrate": "BaMg2Sb2", "film": "Ge2Sb2Te5", "fit": 1}, "method": "One abrupt interface between two stoichiometric slabs in vacuum, at 0 K, with the film strained to the substrate. Indices are on the axes of each space group's standard setting. Each crystal was relaxed beforehand in r²SCAN+rVV10 in VASP. The learned potential PET-MAD ranked its faces and endings, and with D3 chose the arrangement, and but for magnetic metals and some other magnets set the film's thinning and inner displacements and each slab's far face, which DFT holds as they are. r²SCAN+rVV10 in our DFT code (PAW, 480 eV, dipole correction) relaxed up to 6 Å on each side of the interface, and the same atoms of each slab alone, for up to three pairs of endings. The values are those of the pair with the highest work of separation less the cost of its two cuts, which is the potential's less what the bare slabs gain in DFT. Band edges are those of the unstrained bulk crystals in HSE06, plus any spin–orbit shift from r²SCAN in VASP, lined up by the atoms' potentials in each slab's middle, and followed to the interface along any field there.", "check_against_measurements": {"summary": "The valence offsets were compared with published measurements on 103 pairs, whatever face was measured, and the conduction offsets on 40, many of them derived from measured gaps. They were 0.91 and 0.93 eV off (root mean square). Half of the valence offsets were within 0.38 eV, but 19 missed by over 1 eV, and the worst by 3.9 eV. Sorted afterwards, those with a face that is said to be made neutral by a partly filled plane, or with a warning of a field, did no better than predicting no change, and those with a gap of over 6 eV were about 1.2 eV off. The work and the dipole are unchecked. About a fifth of the library was added after this comparison: most of its magnets, ordered alloys and semimetals, every crystal of over 24 atoms, and those with Pr, Nd or a noble gas.", "properties": {"valence offset": {"bar": "missed, with a mean error in a change of 0.92 eV, against a bar of 0.35 and 1.76 for predicting no change", "least_change_taken_as_resolved": "0.95 eV"}, "conduction offset": {"bar": "missed, with a mean error in a change of 0.70 eV, against a bar of 0.35 and 1.42 for predicting no change", "least_change_taken_as_resolved": "0.95 eV"}}}, "warnings": ["Spin–orbit coupling may close or invert Ge₂Sb₂Te₅'s gap, which these edges don't allow for, so they may be out by a few tenths of an eV.", "Ge₂Sb₂Te₅ is a small ordered cell, which stands for a crystal whose mixed atoms are usually disordered. Its gap and band edges may differ from a random one's by a few tenths of an eV.", "Nothing tests how far the two crystals would react in time, or whether this interface could be grown. Other faces, endings or oxygen contents can give very different values."], "caution": "Some of these results are doubtful; see the notes after them.", "substrate": {"formula": "BaMg2Sb2", "space_group": "P-3m1", "lattice_lengths_A": [4.776, 4.776, 8.149], "face": "(0001)", "cells_in_the_ending": 1, "outer_planes_before_relaxing": "Mg, Sb at 0.9 Å", "on_the_relaxed_bare_face": "each element's outermost atom lies at a depth of 0.0 Å for Mg, 0.5 Å for Sb and 2.8 Å for Ba", "hse06_gap_eV": 1.17, "r2scan_rvv10_gap_without_spin_orbit_coupling_eV": 1.16, "spin_orbit_coupling_included": true, "bare_ionisation_energy_eV": 4.18, "bare_electron_affinity_eV": 3.01}, "film": {"formula": "Ge2Sb2Te5", "space_group": "P-3m1", "lattice_lengths_A": [4.243, 4.243, 17.33], "face": "(0001)", "cells_in_the_ending": 1, "outer_planes_before_relaxing": "Te, Sb at 1.7 Å", "on_the_relaxed_bare_face": "each element's outermost atom lies at a depth of 0.0 Å for Te, 1.7 Å for Sb and 5.5 Å for Ge", "note": "The lattice lengths are the unstrained crystal's, and the bare levels the strained film's.", "hse06_gap_eV": 0.33, "r2scan_rvv10_gap_without_spin_orbit_coupling_eV": 0.37, "spin_orbit_coupling_included": true, "bare_ionisation_energy_eV": 4.55, "bare_electron_affinity_eV": 4.22}, "fit": "4 cells of Ge₂Sb₂Te₅(0001) on 3 of BaMg₂Sb₂(0001), with [2-1-10] along [1-100], in 59.3 Å² and 117 atoms; the film is strained by −2.5% and −2.5% in the plane and +2.6% along its normal", "values": {"valence_offset_eV": -0.37, "conduction_offset_eV": -1.21, "work_of_separation_J_per_m2": 0.42, "shortest_distance_across_A": 3.04, "interface_dipole_eV": 0.0, "alignment": "a broken gap (type III), with the lower conduction edge in Ge₂Sb₂Te₅ and the higher valence edge in BaMg₂Sb₂"}, "standard_errors": {}, "definitions": {"valence_offset_eV": "The film's valence edge less the substrate's.", "conduction_offset_eV": "The film's conduction edge less the substrate's.", "work_of_separation_J_per_m2": "The energy to part the interface into two relaxed slabs, with the film still strained.", "shortest_distance_across_A": "The shortest distance between an atom of the substrate and one of the film.", "interface_dipole_eV": "How far joining raises the film's levels against the substrate's, from where a common vacuum level puts them."}, "search": ["the learned potential PET-MAD, with D3's dispersion, relaxed 32 placings, and has a work of separation of 0.49 J/m² for this one", "BaMg₂Sb₂ ends, before relaxing and in one cell of its face, in Mg, Sb at 0.9 Å", "Ge₂Sb₂Te₅ ends, before relaxing and in one cell of its face, in Te, Sb at 1.7 Å"], "other_endings": [], "bonding": "shortest distance across 3.04 Å (Te–Mg, the film's atom first); contacts within 1.17 times their covalent radii and 0.7 Å of both atoms' shortest: Te–Mg 5.1 per nm² at 3.04–3.06 Å", "structure": {"cell_A": [[0.0, 8.272, 0.0], [-7.164, -4.136, 0.0], [0.0, 0.0, 71.68]], "symbols": "Mg Sb Ba Sb Mg Mg Sb Ba Sb Mg Mg Sb Ba Sb Mg Mg Sb Ba Sb Mg Mg Sb Ba Sb Mg Mg Sb Ba Sb Mg Mg Sb Ba Sb Mg Mg Sb Ba Sb Mg Mg Sb Ba Sb Mg Te Sb Te Ge Te Ge Te Sb Te Te Sb Te Ge Te Ge Te Sb Te Te Sb Te Ge Te Ge Te Sb Te Te Sb Te Ge Te Ge Te Sb Te Te Sb Te Ge Te Ge Te Sb Te Te Sb Te Ge Te Ge Te Sb Te Te Sb Te Ge Te Ge Te Sb Te Te Sb Te Ge Te Ge Te Sb Te", "substrate_atoms": 45, "positions_from_the_learned_potential_A": [[-2.39, 1.38, 7.22], [-4.78, 2.76, 7.75], [-4.77, 0.0, 10.06], [-2.39, 1.38, 12.24], [-4.78, 2.76, 13.12], [-2.39, 1.38, 15.14], [-4.78, 2.76, 16.01], [-4.78, 0.0, 18.2], [-2.39, 1.38, 20.39], [-4.78, 2.76, 21.27], [-2.39, 1.38, 23.28], [-4.78, 2.76, 24.16], [-4.78, 0.0, 26.41], [-2.39, 1.4, 28.55], [-4.79, 2.76, 29.36], [-4.78, -2.76, 7.22], [-0.0, 2.76, 7.75], [-7.16, -4.13, 10.06], [-4.78, -2.76, 12.24], [0.0, 2.76, 13.12], [-4.78, -2.76, 15.14], [0.0, 2.76, 16.01], [0.0, 0.0, 18.2], [-4.78, -2.76, 20.39], [0.0, 2.76, 21.27], [-4.78, -2.76, 23.28], [0.0, 2.76, 24.16], [-0.0, -0.0, 26.41], [-4.76, 5.5, 28.55], [-0.0, 2.75, 29.35], [-0.0, 5.52, 7.22], [-2.39, -1.38, 7.75], [-2.39, 4.14, 10.06], [-7.16, 1.38, 12.24], [-2.39, 6.89, 13.12], [-7.16, 1.38, 15.14], [-2.39, 6.89, 16.01], [-2.39, 4.14, 18.2], [-7.16, 1.38, 20.39], [-2.39, 6.89, 21.27], [-7.16, 1.38, 23.28], [-2.39, 6.89, 24.16], [-2.39, 4.14, 26.37], [-0.02, 5.5, 28.55], [-2.39, -1.37, 29.36], [-4.81, 4.14, 64.46], [-0.03, -0.0, 62.71], [-6.0, -2.07, 60.64], [-4.81, 4.13, 58.94], [-0.04, -0.0, 57.18], [-6.01, -2.07, 55.42], [-4.81, 4.13, 53.72], [-0.03, -0.0, 51.64], [-6.0, -2.07, 49.89], [-4.81, 4.13, 46.69], [-0.03, -0.01, 44.94], [-6.01, -2.07, 42.86], [-4.81, 4.13, 41.16], [-0.04, -0.0, 39.4], [-6.01, -2.07, 37.64], [-4.82, 4.09, 35.91], [-0.03, -0.01, 33.84], [-6.06, -2.03, 32.08], [-4.81, -0.0, 64.46], [-0.03, 4.13, 62.71], [-6.0, 2.07, 60.64], [-4.81, -0.01, 58.94], [-0.04, 4.13, 57.18], [-6.01, 2.06, 55.42], [-4.81, -0.0, 53.72], [-0.03, 4.13, 51.64], [-6.0, 2.06, 49.89], [-4.81, -0.0, 46.69], [-0.03, 4.13, 44.94], [-6.01, 2.07, 42.86], [-4.81, -0.01, 41.16], [-0.04, 4.13, 39.4], [-6.01, 2.06, 37.64], [-4.81, 0.0, 35.94], [-0.06, 4.05, 33.89], [-5.94, 2.1, 32.07], [-1.23, 6.2, 64.46], [-3.61, -2.07, 62.71], [-2.42, -0.0, 60.64], [-1.23, 6.2, 58.94], [-3.62, -2.07, 57.18], [-2.42, -0.01, 55.42], [-1.23, 6.2, 53.72], [-3.62, -2.07, 51.64], [-2.42, -0.0, 49.89], [-1.23, 6.2, 46.69], [-3.62, -2.07, 44.94], [-2.42, -0.0, 42.86], [-1.23, 6.2, 41.16], [-3.62, -2.07, 39.4], [-2.42, -0.01, 37.64], [-1.27, 6.23, 35.91], [-3.53, 6.22, 33.89], [-2.43, -0.07, 32.07], [-1.23, 2.07, 64.46], [-3.61, 2.07, 62.71], [-2.42, 4.14, 60.64], [-1.23, 2.06, 58.94], [-3.62, 2.07, 57.18], [-2.42, 4.13, 55.42], [-1.23, 2.06, 53.72], [-3.62, 2.07, 51.64], [-2.42, 4.13, 49.89], [-1.23, 2.07, 46.69], [-3.62, 2.06, 44.94], [-2.42, 4.13, 42.86], [-1.23, 2.06, 41.16], [-3.62, 2.07, 39.4], [-2.42, 4.13, 37.64], [-1.19, 2.08, 35.9], [-3.67, 2.13, 33.89], [-2.42, 4.14, 32.1]], "relaxed_positions_A": [[-2.39, 1.38, 7.22], [-4.78, 2.76, 7.75], [-4.77, 0.0, 10.06], [-2.39, 1.38, 12.24], [-4.78, 2.76, 13.12], [-2.39, 1.38, 15.14], [-4.78, 2.76, 16.01], [-4.78, 0.0, 18.2], [-2.39, 1.38, 20.39], [-4.78, 2.76, 21.27], [-2.39, 1.38, 23.28], [-4.78, 2.76, 24.16], [-4.78, -0.0, 26.36], [-2.4, 1.4, 28.58], [-4.79, 2.76, 29.31], [-4.78, -2.76, 7.22], [-0.0, 2.76, 7.75], [-7.16, -4.13, 10.06], [-4.78, -2.76, 12.24], [0.0, 2.76, 13.12], [-4.78, -2.76, 15.14], [0.0, 2.76, 16.01], [0.0, 0.0, 18.2], [-4.78, -2.76, 20.39], [0.0, 2.76, 21.27], [-4.78, -2.76, 23.28], [0.0, 2.76, 24.16], [-0.0, -0.0, 26.37], [-4.76, 5.51, 28.59], [-0.0, 2.75, 29.31], [-0.0, 5.52, 7.22], [-2.39, -1.38, 7.75], [-2.39, 4.14, 10.06], [-7.16, 1.38, 12.24], [-2.39, 6.89, 13.12], [-7.16, 1.38, 15.14], [-2.39, 6.89, 16.01], [-2.39, 4.14, 18.2], [-7.16, 1.38, 20.39], [-2.39, 6.89, 21.27], [-7.16, 1.38, 23.28], [-2.39, 6.89, 24.16], [-2.39, 4.14, 26.33], [-0.02, 5.5, 28.59], [-2.39, -1.37, 29.31], [-4.8, 4.13, 64.46], [-0.03, -0.01, 62.7], [-6.0, -2.08, 60.64], [-4.81, 4.12, 58.94], [-0.03, -0.01, 57.18], [-6.0, -2.08, 55.42], [-4.81, 4.12, 53.72], [-0.03, -0.01, 51.63], [-6.0, -2.08, 49.88], [-4.81, 4.13, 46.68], [-0.03, -0.01, 44.93], [-6.0, -2.08, 42.85], [-4.81, 4.12, 41.15], [-0.03, -0.01, 39.39], [-6.0, -2.08, 37.63], [-4.81, 4.11, 35.9], [-0.03, -0.03, 33.81], [-6.03, -2.03, 32.05], [-4.8, -0.01, 64.46], [-0.03, 4.13, 62.7], [-6.0, 2.06, 60.64], [-4.81, -0.01, 58.94], [-0.03, 4.13, 57.18], [-6.0, 2.05, 55.42], [-4.81, -0.01, 53.72], [-0.03, 4.13, 51.63], [-6.0, 2.06, 49.88], [-4.81, -0.01, 46.68], [-0.03, 4.12, 44.93], [-6.0, 2.06, 42.85], [-4.81, -0.01, 41.15], [-0.03, 4.13, 39.39], [-6.0, 2.05, 37.63], [-4.79, 0.0, 35.95], [-0.06, 4.03, 33.9], [-5.95, 2.09, 32.06], [-1.22, 6.2, 64.46], [-3.61, -2.08, 62.7], [-2.42, -0.01, 60.64], [-1.23, 6.19, 58.94], [-3.61, -2.08, 57.18], [-2.42, -0.01, 55.42], [-1.23, 6.19, 53.72], [-3.61, -2.08, 51.63], [-2.42, -0.01, 49.88], [-1.23, 6.19, 46.68], [-3.61, -2.08, 44.93], [-2.42, -0.01, 42.85], [-1.23, 6.19, 41.15], [-3.61, -2.08, 39.39], [-2.42, -0.01, 37.63], [-1.24, 6.24, 35.91], [-3.54, 6.21, 33.85], [-2.42, -0.03, 32.04], [-1.22, 2.06, 64.46], [-3.61, 2.06, 62.7], [-2.42, 4.13, 60.64], [-1.23, 2.05, 58.94], [-3.61, 2.06, 57.18], [-2.42, 4.12, 55.42], [-1.23, 2.06, 53.72], [-3.61, 2.06, 51.63], [-2.42, 4.12, 49.88], [-1.23, 2.06, 46.68], [-3.61, 2.05, 44.93], [-2.42, 4.13, 42.85], [-1.23, 2.05, 41.15], [-3.61, 2.06, 39.39], [-2.42, 4.12, 37.63], [-1.19, 2.08, 35.92], [-3.69, 2.11, 33.89], [-2.4, 4.14, 32.1]], "largest_force_eV_per_A": 0.022}, "notes_on_the_results": {"warnings": ["The gap is broken only by edges that were corrected afterwards, with no charge allowed to follow."]}, "run_times": ["structure search with the learned potential PET-MAD and D3 (117 atoms): 109 s on 16 vCPUs (AMD EPYC).", "r²SCAN+rVV10 potentials and edges of a bulk crystal in our DFT code, 2 runs (5 to 9 atoms): 6 to 9 s each on 16 vCPUs (AMD EPYC).", "HSE06 band edges of a bulk crystal in our DFT code, 2 runs (5 to 9 atoms): 8 to 17 s each on 16 vCPUs (AMD EPYC).", "r²SCAN+rVV10 relaxation of a slab in our DFT code, 3 runs (45 to 117 atoms): 25 to 492 s each on 16 vCPUs (AMD EPYC, Intel Xeon).", "r²SCAN+rVV10 single point of a slab in our DFT code, 3 runs (45 to 117 atoms): 34 to 342 s each on 16 vCPUs (AMD EPYC)."]}